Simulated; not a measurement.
{"series": "Adsorption of compounds of Ta on chlorinated rutile TiO₂(110), with 2.6 terminal Cl and 2.6 bridging Cl per nm²", "what_changes": "the ligands", "about": "These values are gathered from the members' own records, and the series may have further members that aren't given here. A pair of members is compared in the methods that have both. The methods disagree on it if two put it in opposite orders, each by more than any stated margin, and it's otherwise too close to tell if one is within that margin. Signs are counted likewise. A percentage is null where the mean size is within the margin. Agreement between methods doesn't show that they're right.", "quantities": [{"quantity": "adsorption energy, in eV", "methods_and_checks": ["Plane-wave PAW DFT, with one adsorbate in a periodic slab's cell. A learned potential proposed the poses, r²SCAN+rVV10 relaxed the best, and the other functionals took its lowest structure, which they relaxed again on metals and left as it was elsewhere, so another form may be lower in them. Each value is for the lowest structure found in which the adsorbate stays whole, counted from the clean slab and the free adsorbate, and is negative for binding. A member that reacted in every start, or in effect in its lowest structure, is missing. Reactions weren't searched for and no barrier was calculated, so a member with no remark on a lower product may be only metastable too. Members can also differ in their cell, as each one's coverage shows, and unlike surfaces in their slab's thickness and in how fully they're ended."], "members": [{"member": "TaCl5", "note": "0.9 per nm²; Ta bonded to the surface's Cl at 2.54 Å; its class is unchecked against measurements", "r²SCAN+rVV10": -1.07, "rev-vdW-DF2": -0.85, "RPBE-D3": -0.72, "HSE06-D3": -1.36, "ωB97M-V": -1.16}, {"member": "Ta(NMe2)5", "note": "0.9 per nm²; Ta bonded to the surface's Cl at 2.91 Å; its class is unchecked against measurements; its own record has a doubt", "rev-vdW-DF2": -1.24, "RPBE-D3": -1.28, "HSE06-D3": -1.22}, {"member": "Ta(NtBu)(NEt2)3", "note": "0.4 per nm²; no bond to the surface; its class is unchecked against measurements; its own record has a doubt", "r²SCAN+rVV10": -1.53, "RPBE-D3": -1.56}]}]}